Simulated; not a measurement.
{"material": "Fm-3m Pb(100) on Pnma Sb₂S₃(100)", "family": "metals on semiconductors and insulators", "design": {"substrate": "Sb2S3", "film": "Pb", "fit": 1}, "method": "One abrupt interface between two stoichiometric slabs in vacuum, at 0 K, with the film strained to the substrate. Indices are on the axes of each space group's standard setting. Each crystal was relaxed beforehand in r²SCAN+rVV10 in VASP. The learned potential PET-MAD ranked its faces and endings, and with D3 chose the arrangement, and but for magnetic metals and some other magnets set the film's thinning and inner displacements and each slab's far face, which DFT holds as they are. r²SCAN+rVV10 in our DFT code (PAW, 480 eV, dipole correction) relaxed up to 6 Å on each side of the interface, and the same atoms of each slab alone, for up to three pairs of endings. The values are those of the pair with the highest work of separation less the cost of its two cuts, which is the potential's less what the bare slabs gain in DFT. Band edges are those of the unstrained bulk crystals in HSE06, plus any spin–orbit shift from r²SCAN in VASP, lined up by the atoms' potentials in each slab's middle, and followed to the interface along any field there.", "check_against_measurements": {"summary": "The barriers were compared with published measurements on 249 pairs, whatever face was measured and with a pair's two barriers related by its measured gap, and were 0.45 eV off for electrons and 0.53 for holes (root mean square), with the largest misses on wide gaps. Their differences between two substrates under one metal beat predicting none, though for electrons only narrowly without the gaps of over 5 eV, but those between two metals on one substrate didn't: they were 0.44 eV off against 0.38, though 70% of those measured at 0.2 eV or more had the right sign. The works were compared with those of 62 pairs, mostly from liquid drops on ceramics or glass and then raised by 28% (the median by which the solid metals' calculated surface energies exceed their liquids' measured surface tensions), and were 0.76 J/m² too high on average, most of all on nitrides, SiC and diamond, and their differences were worse than predicting none (1.04 against 0.54 J/m²). The dipole is unchecked. Where two metals' barriers were calculated to differ by 0.65 eV or more, the measured difference was typically a third of that, so a ranking of metals is the calculation's, and may not hold in real contacts. The 25 electron barriers that were calculated at 0.6 eV or less, with 1.5 eV or more for holes, were 0.5 eV too low on average. About a fifth of the library was added after this comparison: most of its magnets, ordered alloys and semimetals, every crystal of over 24 atoms, and those with Pr, Nd or a noble gas. Eleven electron barriers with those metals, seven of them Cr's, were then 0.77 eV off, or 0.43 without Cr on BN, which was 2.2 eV too low. Three more were stopped unfinished.", "properties": {"electron barrier": {"bar": "missed, with an error in a change of substrate of 0.63 eV, against a bar of 0.40 and 1.31 for predicting no change", "least_change_taken_as_resolved": "0.65 eV"}, "hole barrier": {"bar": "missed, with an error in a change of substrate of 0.80 eV, against a bar of 0.40 and 1.71 for predicting no change", "least_change_taken_as_resolved": "0.8 eV"}}, "failed": {"a barrier's change between two metals on one substrate": "an error of 0.44 eV, against a bar of 0.40 and 0.38 for predicting no change", "work of separation": "an error in a change of 1.04 J/m², against a bar of 0.45 and 0.54 for predicting no change"}}, "known_limit": "Against measurements of liquid metals on crystals with a gap, this method's works of separation did worse than predicting no change. They are those of ideal, clean faces, and can be many times the measured ones, above all on diamond, SiC and nitrides.", "warnings": ["Nothing tests how far the two crystals would react in time, or whether this interface could be grown. Other faces, endings or oxygen contents can give very different values."], "substrate": {"formula": "Sb2S3", "space_group": "Pnma", "lattice_lengths_A": [11.443, 3.839, 11.22], "face": "(100)", "cells_in_the_ending": 1, "outer_planes_before_relaxing": "S, SbS at 0.8 Å, SbS at 1.9 Å, SbS at 2.8 Å", "on_the_relaxed_bare_face": "each element's outermost atom lies at a depth of 0.0 Å for S and 0.7 Å for Sb", "hse06_gap_eV": 1.78, "r2scan_rvv10_gap_without_spin_orbit_coupling_eV": 1.47, "spin_orbit_coupling_included": true, "bare_ionisation_energy_eV": 5.79, "bare_electron_affinity_eV": 4.0}, "film": {"formula": "Pb", "space_group": "Fm-3m", "lattice_lengths_A": [4.963, 4.963, 4.963], "face": "(100)", "cells_in_the_ending": 1, "outer_planes_before_relaxing": "Pb, Pb at 2.5 Å", "note": "The lattice lengths are the unstrained crystal's, and the bare levels the strained film's.", "bare_work_function_eV": 3.84}, "fit": "10 cells of Pb(100) on 3 of Sb₂S₃(100), with [021] along [001], in 129.2 Å² and 170 atoms; the film is strained by +3.8% and +1.1% in the plane and −4.3% along its normal", "values": {"electron_barrier_eV": 0.23, "hole_barrier_eV": 1.56, "work_of_separation_J_per_m2": 0.38, "shortest_distance_across_A": 3.14, "interface_dipole_eV": -0.38}, "standard_errors": {}, "definitions": {"electron_barrier_eV": "The substrate's conduction edge less the Fermi level.", "hole_barrier_eV": "The Fermi level less the substrate's valence edge.", "work_of_separation_J_per_m2": "The energy to part the interface into two relaxed slabs, with the film still strained.", "shortest_distance_across_A": "The shortest distance between an atom of the substrate and one of the film.", "interface_dipole_eV": "How far joining raises the film's levels against the substrate's, from where a common vacuum level puts them."}, "search": ["the learned potential PET-MAD, with D3's dispersion, relaxed 32 placings, and has a work of separation of 0.47 J/m² for this one", "Sb₂S₃ ends, before relaxing and in one cell of its face, in S, SbS at 0.8 Å, SbS at 1.9 Å, SbS at 2.8 Å"], "other_endings": [], "bonding": "shortest distance across 3.14 Å (Pb–S, the film's atom first); contacts within 1.17 times their covalent radii and 0.7 Å of both atoms' shortest: Pb–Sb 0.8 per nm² at 3.29 Å", "structure": {"cell_A": [[0.0, 11.22, 0.0], [-11.517, 0.0, 0.0], [0.0, 0.0, 48.0]], "symbols": "S Sb S S Sb Sb S S Sb S S Sb S S Sb Sb S S Sb S S Sb S S Sb Sb S S Sb S S Sb S S Sb Sb S S Sb S S Sb S S Sb Sb S S Sb S S Sb S S Sb Sb S S Sb S S Sb S S Sb Sb S S Sb S S Sb S S Sb Sb S S Sb S S Sb S S Sb Sb S S Sb S S Sb S S Sb Sb S S Sb S S Sb S S Sb Sb S S Sb S S Sb S S Sb Sb S S Sb S Pb Pb Pb Pb Pb Pb Pb Pb Pb Pb Pb Pb Pb Pb Pb Pb Pb Pb Pb Pb Pb Pb Pb Pb Pb Pb Pb Pb Pb Pb Pb Pb Pb Pb Pb Pb Pb Pb Pb Pb Pb Pb Pb Pb Pb Pb Pb Pb Pb Pb", "substrate_atoms": 120, "positions_from_the_learned_potential_A": [[-6.73, 2.08, 7.26], [-4.81, 0.43, 7.94], [-4.81, 4.95, 8.0], [-6.72, 9.77, 9.07], [-6.73, 3.83, 9.18], [-4.8, 7.6, 9.93], [-4.8, 1.31, 10.22], [-6.72, 6.25, 10.97], [-6.73, 10.8, 11.31], [-4.8, 9.02, 11.98], [-6.72, 3.47, 12.99], [-4.8, 5.22, 13.64], [-4.8, 0.68, 13.91], [-6.72, 6.98, 14.76], [-6.72, 1.95, 15.0], [-4.8, 9.27, 15.66], [-4.8, 4.24, 15.9], [-6.72, 10.54, 16.75], [-6.72, 6.0, 17.02], [-4.8, 7.75, 17.68], [-6.72, 2.14, 18.71], [-4.8, 0.39, 19.36], [-4.8, 4.93, 19.63], [-6.72, 9.85, 20.48], [-6.72, 3.66, 20.72], [-4.8, 7.56, 21.38], [-4.8, 1.37, 21.63], [-6.72, 6.29, 22.47], [-6.72, 10.83, 22.75], [-4.8, 9.08, 23.4], [-6.71, 3.5, 24.46], [-4.79, 5.31, 25.03], [-4.8, 0.73, 25.44], [-6.73, 7.03, 26.1], [-6.72, 2.03, 26.49], [-4.8, 9.4, 27.08], [-4.8, 4.3, 27.36], [-6.72, 10.61, 28.29], [-6.73, 6.01, 28.37], [-4.81, 7.75, 29.06], [-2.89, 2.08, 7.26], [-0.97, 0.43, 7.94], [-0.97, 4.95, 8.0], [-2.88, 9.77, 9.07], [-2.89, 3.83, 9.18], [-0.96, 7.6, 9.93], [-0.96, 1.31, 10.22], [-2.88, 6.25, 10.97], [-2.89, 10.8, 11.31], [-0.97, 9.02, 11.98], [-2.88, 3.47, 12.99], [-0.96, 5.22, 13.64], [-0.96, 0.68, 13.91], [-2.88, 6.98, 14.76], [-2.88, 1.95, 15.0], [-0.96, 9.27, 15.66], [-0.96, 4.24, 15.9], [-2.88, 10.54, 16.75], [-2.88, 6.0, 17.02], [-0.96, 7.75, 17.68], [-2.88, 2.14, 18.71], [-0.96, 0.39, 19.36], [-0.96, 4.93, 19.63], [-2.88, 9.85, 20.48], [-2.88, 3.66, 20.72], [-0.96, 7.56, 21.38], [-0.96, 1.37, 21.63], [-2.88, 6.29, 22.47], [-2.88, 10.83, 22.75], [-0.96, 9.08, 23.4], [-2.88, 3.49, 24.46], [-0.95, 5.3, 25.02], [-0.95, 0.72, 25.45], [-2.88, 7.01, 26.15], [-2.88, 2.03, 26.48], [-0.94, 9.46, 27.11], [-0.96, 4.29, 27.35], [-2.89, 10.6, 28.28], [-2.9, 5.96, 28.39], [-0.95, 7.73, 29.06], [-10.57, 2.08, 7.26], [-8.65, 0.43, 7.94], [-8.65, 4.95, 8.0], [-10.56, 9.77, 9.07], [-10.56, 3.83, 9.18], [-8.64, 7.6, 9.93], [-8.64, 1.31, 10.22], [-10.56, 6.25, 10.97], [-10.57, 10.8, 11.31], [-8.64, 9.02, 11.98], [-10.56, 3.47, 12.99], [-8.64, 5.22, 13.64], [-8.64, 0.68, 13.91], [-10.56, 6.98, 14.76], [-10.56, 1.95, 15.0], [-8.64, 9.27, 15.66], [-8.64, 4.24, 15.9], [-10.56, 10.54, 16.75], [-10.56, 6.0, 17.02], [-8.64, 7.75, 17.68], [-10.56, 2.14, 18.71], [-8.64, 0.39, 19.36], [-8.64, 4.93, 19.63], [-10.56, 9.85, 20.48], [-10.56, 3.66, 20.72], [-8.64, 7.56, 21.38], [-8.64, 1.37, 21.63], [-10.56, 6.29, 22.47], [-10.56, 10.83, 22.75], [-8.64, 9.08, 23.4], [-10.57, 3.49, 24.45], [-8.64, 5.3, 25.02], [-8.63, 0.73, 25.44], [-10.55, 7.02, 26.1], [-10.54, 2.03, 26.49], [-8.64, 9.43, 27.1], [-8.64, 4.29, 27.33], [-10.56, 10.62, 28.33], [-10.56, 5.97, 28.35], [-8.64, 7.74, 29.06], [-2.57, 7.27, 40.74], [-0.27, 6.15, 38.49], [-2.57, 7.27, 36.02], [-0.25, 6.13, 33.6], [-2.65, 7.34, 31.64], [-10.63, 8.39, 40.74], [-8.33, 7.27, 38.49], [-10.63, 8.4, 36.02], [-8.34, 7.27, 33.62], [-10.57, 8.58, 31.42], [-7.18, 9.52, 40.74], [-4.88, 8.39, 38.49], [-7.18, 9.52, 36.02], [-4.96, 8.43, 33.71], [-7.01, 9.65, 31.22], [-1.42, 3.91, 40.74], [-10.64, 2.78, 38.49], [-1.42, 3.91, 36.02], [-10.71, 2.74, 33.59], [-1.49, 3.88, 31.17], [-9.48, 5.03, 40.74], [-7.18, 3.91, 38.49], [-9.48, 5.03, 36.02], [-7.27, 3.76, 33.63], [-9.58, 4.87, 31.36], [-6.03, 6.15, 40.74], [-3.73, 5.03, 38.49], [-6.03, 6.15, 36.02], [-3.71, 4.89, 33.66], [-6.05, 5.9, 31.58], [-0.27, 0.54, 40.74], [-9.48, 10.64, 38.49], [-0.27, 0.54, 36.02], [-9.38, 10.8, 33.58], [-0.25, 0.63, 31.13], [-8.33, 1.66, 40.74], [-6.03, 0.54, 38.49], [-8.33, 1.66, 36.02], [-5.98, 0.64, 33.56], [-8.32, 1.69, 31.02], [-4.87, 2.78, 40.74], [-2.57, 1.66, 38.49], [-4.88, 2.79, 36.02], [-2.57, 1.69, 33.54], [-4.83, 2.75, 30.99], [-3.72, 10.64, 40.74], [-1.42, 9.52, 38.49], [-3.72, 10.64, 36.02], [-1.38, 9.64, 33.66], [-3.64, 10.69, 31.2]], "relaxed_positions_A": [[-6.73, 2.08, 7.26], [-4.81, 0.43, 7.94], [-4.81, 4.95, 8.0], [-6.72, 9.77, 9.07], [-6.73, 3.83, 9.18], [-4.8, 7.6, 9.93], [-4.8, 1.31, 10.22], [-6.72, 6.25, 10.97], [-6.73, 10.8, 11.31], [-4.8, 9.02, 11.98], [-6.72, 3.47, 12.99], [-4.8, 5.22, 13.64], [-4.8, 0.68, 13.91], [-6.72, 6.98, 14.76], [-6.72, 1.95, 15.0], [-4.8, 9.27, 15.66], [-4.8, 4.24, 15.9], [-6.72, 10.54, 16.75], [-6.72, 6.0, 17.02], [-4.8, 7.75, 17.68], [-6.72, 2.14, 18.71], [-4.8, 0.39, 19.36], [-4.8, 4.93, 19.63], [-6.72, 9.85, 20.48], [-6.72, 3.66, 20.72], [-4.8, 7.56, 21.38], [-4.8, 1.37, 21.63], [-6.72, 6.29, 22.47], [-6.72, 10.83, 22.75], [-4.8, 9.08, 23.4], [-6.73, 3.46, 24.43], [-4.81, 5.28, 25.06], [-4.8, 0.67, 25.39], [-6.72, 6.98, 26.11], [-6.72, 1.98, 26.44], [-4.79, 9.34, 27.1], [-4.79, 4.23, 27.34], [-6.71, 10.56, 28.3], [-6.72, 5.98, 28.44], [-4.82, 7.74, 29.1], [-2.89, 2.08, 7.26], [-0.97, 0.43, 7.94], [-0.97, 4.95, 8.0], [-2.88, 9.77, 9.07], [-2.89, 3.83, 9.18], [-0.96, 7.6, 9.93], [-0.96, 1.31, 10.22], [-2.88, 6.25, 10.97], [-2.89, 10.8, 11.31], [-0.97, 9.02, 11.98], [-2.88, 3.47, 12.99], [-0.96, 5.22, 13.64], [-0.96, 0.68, 13.91], [-2.88, 6.98, 14.76], [-2.88, 1.95, 15.0], [-0.96, 9.27, 15.66], [-0.96, 4.24, 15.9], [-2.88, 10.54, 16.75], [-2.88, 6.0, 17.02], [-0.96, 7.75, 17.68], [-2.88, 2.14, 18.71], [-0.96, 0.39, 19.36], [-0.96, 4.93, 19.63], [-2.88, 9.85, 20.48], [-2.88, 3.66, 20.72], [-0.96, 7.56, 21.38], [-0.96, 1.37, 21.63], [-2.88, 6.29, 22.47], [-2.88, 10.83, 22.75], [-0.96, 9.08, 23.4], [-2.87, 3.45, 24.43], [-0.98, 5.26, 25.05], [-0.96, 0.65, 25.41], [-2.89, 6.97, 26.15], [-2.89, 1.98, 26.45], [-0.93, 9.38, 27.11], [-0.97, 4.25, 27.35], [-2.87, 10.55, 28.28], [-2.89, 5.95, 28.44], [-0.97, 7.7, 29.08], [-10.57, 2.08, 7.26], [-8.65, 0.43, 7.94], [-8.65, 4.95, 8.0], [-10.56, 9.77, 9.07], [-10.56, 3.83, 9.18], [-8.64, 7.6, 9.93], [-8.64, 1.31, 10.22], [-10.56, 6.25, 10.97], [-10.57, 10.8, 11.31], [-8.64, 9.02, 11.98], [-10.56, 3.47, 12.99], [-8.64, 5.22, 13.64], [-8.64, 0.68, 13.91], [-10.56, 6.98, 14.76], [-10.56, 1.95, 15.0], [-8.64, 9.27, 15.66], [-8.64, 4.24, 15.9], [-10.56, 10.54, 16.75], [-10.56, 6.0, 17.02], [-8.64, 7.75, 17.68], [-10.56, 2.14, 18.71], [-8.64, 0.39, 19.36], [-8.64, 4.93, 19.63], [-10.56, 9.85, 20.48], [-10.56, 3.66, 20.72], [-8.64, 7.56, 21.38], [-8.64, 1.37, 21.63], [-10.56, 6.29, 22.47], [-10.56, 10.83, 22.75], [-8.64, 9.08, 23.4], [-10.58, 3.45, 24.44], [-8.65, 5.28, 25.06], [-8.64, 0.66, 25.4], [-10.55, 6.97, 26.13], [-10.55, 1.98, 26.45], [-8.63, 9.37, 27.13], [-8.65, 4.24, 27.34], [-10.55, 10.54, 28.34], [-10.55, 5.94, 28.42], [-8.62, 7.69, 29.1], [-2.56, 7.28, 40.85], [-0.26, 6.15, 38.6], [-2.57, 7.28, 36.12], [-0.24, 6.16, 33.69], [-2.65, 7.27, 31.71], [-10.63, 8.4, 40.85], [-8.33, 7.28, 38.6], [-10.63, 8.4, 36.12], [-8.34, 7.29, 33.72], [-10.55, 8.61, 31.49], [-7.17, 9.52, 40.85], [-4.87, 8.4, 38.6], [-7.17, 9.52, 36.12], [-4.96, 8.41, 33.81], [-7.09, 9.66, 31.35], [-1.41, 3.91, 40.85], [-10.63, 2.79, 38.6], [-1.41, 3.91, 36.12], [-10.7, 2.76, 33.65], [-1.5, 3.87, 31.27], [-9.47, 5.03, 40.85], [-7.17, 3.91, 38.6], [-9.48, 5.04, 36.12], [-7.23, 3.72, 33.7], [-9.46, 4.89, 31.46], [-6.02, 6.16, 40.85], [-3.72, 5.03, 38.6], [-6.02, 6.16, 36.12], [-3.73, 4.86, 33.76], [-6.03, 5.92, 31.66], [-0.26, 0.55, 40.85], [-9.48, 10.64, 38.6], [-0.26, 0.55, 36.12], [-9.41, 10.83, 33.7], [-0.21, 0.67, 31.23], [-8.32, 1.67, 40.85], [-6.02, 0.54, 38.6], [-8.32, 1.67, 36.12], [-5.98, 0.6, 33.68], [-8.25, 1.67, 31.2], [-4.87, 2.79, 40.85], [-2.57, 1.67, 38.6], [-4.87, 2.79, 36.12], [-2.56, 1.66, 33.63], [-4.8, 2.73, 31.17], [-3.72, 10.64, 40.85], [-1.42, 9.52, 38.6], [-3.72, 10.65, 36.12], [-1.39, 9.63, 33.73], [-3.69, 10.69, 31.31]], "largest_force_eV_per_A": 0.071}, "run_times": ["structure search with the learned potential PET-MAD and D3 (170 atoms): 313 s on 16 vCPUs (AMD EPYC).", "r²SCAN+rVV10 potentials and edges of a bulk crystal in our DFT code (20 atoms): 6 s on 16 vCPUs (AMD EPYC).", "HSE06 band edges of a bulk crystal in our DFT code (20 atoms): 18 s on 16 vCPUs (AMD EPYC).", "r²SCAN+rVV10 relaxation of a slab in our DFT code, 3 runs (50 to 170 atoms): 42 to 1,066 s each on 16 vCPUs (Intel Xeon).", "r²SCAN+rVV10 single point of a slab in our DFT code (170 atoms): 273 s on 60 vCPUs (Intel Xeon).", "r²SCAN+rVV10 single point of a slab in our DFT code, 2 runs (50 to 120 atoms): 74 to 322 s each on 16 vCPUs (Intel Xeon)."]}